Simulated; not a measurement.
{"reaction": "NbI5 + SiCl2 → Nb(SiCl2I)I4", "what": "Insertion in the gas: SiCl2 inserts into the Nb–I bond.", "about": "One reaction of two uncharged molecules in the gas. The first is a precursor for atomic layer or chemical vapour deposition, a fragment of one or the product of its earlier exchanges, and the other a co-reactant, etchant, by-product or radical that it may meet. Such reactions run where doses overlap, and are only analogues of those on a surface. The reaction was listed by rule, so the same pair may react faster in another way, and its molecules may never have been made. Each is taken as a monomer, though some, such as BH3 and many of Al's, dimerise. Formulas show which atoms are joined, and no multiple bonds.", "method": {"program": "PySCF 2.15.1, in Gaussian basis sets with density fitting. Elements beyond Kr have scalar-relativistic core potentials, and lighter ones no relativity.", "search": "The learned potential OrbMol-v2 searched each molecule's shapes, conformers and spins. It sought the path from random guesses with the bonds half made, and by drawing the free molecules together, and followed each saddle down on both sides. Isomers of one complex are taken to interconvert freely.", "structures": "The lowest few forms of each molecule and the lowest path's saddles were relaxed in ωB97X-D3(BJ), in def2-TZVP with def2-SVP on C and H. So were that path's intermediates, and the reactants' complex and the deepest one where the potential binds them by over 34 kJ/mol, in one whole spin. That functional also gave the harmonic vibrations (by finite differences), the dipoles, the Mayer bond orders and the Hirshfeld charges, whose free atoms are spherical, spin-restricted Hartree–Fock ones.", "energies": "Single points on those structures in def2-TZVPD, with no counterpoise correction. ωB97M-V is the main method, and each molecule has the spin that is lowest in it. Open shells are unrestricted, and so is a singlet saddle, pair's complex or molecule with a partly filled d shell, where ωB97X-D3(BJ) finds that lower. Those states were tested for stability only in that functional, from which the others start. The d⁰ molecules of Cr, Ru and Os were tested too, unless a doubt says otherwise, but are taken as open shells only where all four functionals prefer that by 8 kJ/mol or more, since exact exchange favours it. Other singlet molecules are restricted and untested. r²SCAN has no exact exchange, and usually puts barriers too low. Spin–orbit coupling is left out, but for the levels of free O, OH and halogen atoms, which are from separate first-order PBE0 runs in our DFT code.", "thermal_terms": "Ideal gases at 1 bar, of rigid rotors with unscaled harmonic vibrations, each in one conformer. The entropy of modes under about 100 cm⁻¹ is damped by Grimme's formula. All the methods share these terms.", "rates": "Transition-state theory from the free reactants over each saddle, with Eckart's tunnelling. That is in series with their meeting, as hard spheres 5 Å across, and with the products' parting, by detailed balance with such a meeting (or for a single product, with its falling apart at kT/h). They're forward rates, in the limit of high pressure, with any complex in a steady state. An error of 10 kJ/mol changes one eightfold at 300 °C. The shared entropies' error can be tenfold too, and isn't in the spread."}, "known_errors": ["Against measurements on small molecules, ωB97M-V missed three of our five marks. Its reaction enthalpies are off by 7 kJ/mol on average (8%) in 27 cases with no transition metal, which passed, and by 20 (24%) in 14 with one, which missed. Its 16 rates of abstraction are off threefold on average, which passed. Its 12 other rates are off twentyfold, and their changes between like cases by 106%, which missed. The worst are its only two of transition metals: Ti(NMe2)4 with NH3 is ten million times too slow, for no known reason, and Fe(CO)4 with H2, which changes spin, 20,000 times too fast. Its 20 activation energies are off by 7 kJ/mol (42%), which missed. In that order CCSD(T), which lacks that Ti case, is off by 6%, 16%, elevenfold, eightfold and 21%. Four more cases have no calculated rate. Nearly all the rates are of silanes and germanes, and none is of Mo, W, Ru, Rh or Ir, nor of an exchange between centres, a silylation, an addition to an oxo or a transfer of O.", "In 47 random cases with a rate, most of them small, a separate search from other random starts gave one over ten times higher in 1 (2%), by 300,000 times, and over ten times lower in 2.", "DFT refines only the potential's lowest saddle for a stage, unless that fails. "], "molecules": {"NbI5": {"spin": "singlet", "reacting_bonds": ["Nb–I 2.60 Å, order 1.27"], "charges_e": ["Nb +0.46"], "dipole_D": 0.14, "symmetry_number": 6}, "SiCl2": {"spin": "singlet", "dipole_D": 0.89, "symmetry_number": 2}, "Nb(SiCl2I)I4": {"spin": "singlet", "reacting_bonds": ["Nb–Si 2.56 Å, order 0.91", "Si–I 2.46 Å, order 0.95"], "charges_e": ["Nb +0.38", "Si +0.14"], "dipole_D": 0.36, "symmetry_number": 1}}, "the_parted_bond_in_the_product": "Nb–I 3.06 Å, order 0.51", "reaction_enthalpy_at_298_K_kJ_mol": {"ωB97M-V": -140.5, "PW6B95-D3(BJ)": -152.9, "PBE0-D3(BJ)": -158.4, "r²SCAN-D4": -138.7, "range": "19.7 kJ/mol, 13% of their mean size", "signs": "agree"}, "of_which_zero_point_kJ_mol": 6.4, "reaction_entropy_at_298_K_J_mol_K": -185.6, "ωB97M-V_reaction_free_energy_at_1_bar_kJ_mol": {"100 °C": -70.5, "200 °C": -51.0, "300 °C": -31.6, "400 °C": -12.2}, "paths": [{"whole_spin": "singlet", "tries": 192, "path": "The lowest that one search found. A lower one may exist.", "another_search": "Those tries were in two searches, and the other's path is 4.8 powers of ten slower at 300 °C in ωB97M-V.", "stages": [{"no_barrier": "On the potential the free reactants can fall together into the product with no barrier. ωB97X-D3(BJ) single points at 23 places on that approach, from +9 to -191 kJ/mol over those molecules in their lowest spins, show none over 4 kJ/mol, though one between two of them wouldn't show, and that functional and basis tend to bind more than ωB97M-V does."}], "lowest_complexes_found": [{"what": "the reactants' complex", "enthalpy_over_the_free_reactants_at_298_K_kJ_mol": {"ωB97M-V": -45.5, "PW6B95-D3(BJ)": -64.8, "PBE0-D3(BJ)": -61.7, "r²SCAN-D4": -47.2, "range": "19.3 kJ/mol, 35% of their mean size", "signs": "agree"}, "entropy_at_298_K_J_mol_K": -171.9, "parting": ["Nb–I 2.86 Å, order 0.74"], "forming": ["Nb–Si 3.69 Å, order 0.04", "Si–I 2.68 Å, order 0.70"], "other_bonds_between_the_two": ["Nb–Cl 2.59 Å, order 0.59"], "charge_on_the_first_reactants_atoms_e": 0.13}]}], "rates": {"caution": "Some of these results are doubtful; see the notes after them.", "no_saddle": "The methods enter only by the reaction's free energy, so their agreement says nothing of the rate's error.", "°C": [100, 200, 300, 400], "log10_rate_constant_cm3_per_molecule_and_s": {"hard spheres": [-9.6, -9.6, -9.5, -9.5]}, "ωB97M-V_log10_chance_per_collision": [0.0, 0.0, 0.0, 0.0], "ωB97M-V_limited_at_300_°C_by": "the reactants' meeting, so this is only a ceiling, and the need to line up can make the real rate far lower", "notes_on_the_results": {"caution": ["The other search's path has a saddle, whose enthalpy in ωB97M-V is -16 kJ/mol over the free reactants, and gives a log10 rate constant of -14.3 at 300 °C. The path here may go through as narrow a pass, whose entropy its ceiling leaves out, so the real rate may be as low as that."]}}, "doubts": ["A single product has to lose its energy in collisions, so at a reactor's low pressure the rate can be far lower, or the product may fall apart in another way.", "Some of these results are doubtful; see the notes after them."], "notes_on_the_results": {"doubts": ["The other search's path has a saddle, whose enthalpy in ωB97M-V is -16 kJ/mol over the free reactants, and gives a log10 rate constant of -14.3 at 300 °C. The path here may go through as narrow a pass, whose entropy its ceiling leaves out, so the real rate may be as low as that.", "In the product the parted bond is only 0.46 Å longer than it was, so some of it remains, as a bridge or as in a σ complex."]}, "run_times": ["search over shapes, conformers and spins, with the learned potential OrbMol-v2, 3 runs (3 to 9 atoms): 10 to 32 s each on 4 vCPUs (AMD EPYC).", "ωB97X-D3(BJ) relaxations and vibrations, and single points in four functionals, in PySCF (6 atoms): 2,190 s on 8 vCPUs (AMD EPYC).", "ωB97X-D3(BJ) relaxations and vibrations, and single points in four functionals, in PySCF (3 atoms): 74 s on 4 vCPUs (AMD EPYC).", "ωB97X-D3(BJ) relaxations and vibrations, and single points in four functionals, in PySCF (9 atoms): 2,803 s on 16 vCPUs (AMD EPYC).", "search for a reaction's path, with the learned potential OrbMol-v2, 2 runs (9 atoms): 151 to 169 s each on 16 vCPUs (AMD EPYC, Intel Xeon).", "ωB97X-D3(BJ) saddle search and vibrations, and single points in four functionals, in PySCF (9 atoms): 7,535 s on 16 vCPUs (AMD EPYC).", "ωB97X-D3(BJ) relaxation of a complex, its vibrations, and single points in four functionals, in PySCF, 2 runs (9 atoms): 2,734 to 3,711 s each on 16 vCPUs (AMD EPYC, Intel Xeon).", "ωB97X-D3(BJ) single points along a path, in PySCF (9 atoms): 1,110 s on 16 vCPUs (AMD EPYC)."]}